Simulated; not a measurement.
{"material": "R-3c LaAlO₃(11-20) on P2/c InTaO₄(110)", "family": "junctions of semiconductors and insulators", "design": {"substrate": "InTaO4", "film": "LaAlO3", "fit": 1}, "method": "One abrupt interface between two stoichiometric slabs in vacuum, at 0 K, with the film strained to the substrate. Indices are on the axes of each space group's standard setting. Each crystal was relaxed beforehand in r²SCAN+rVV10 in VASP. The learned potential PET-MAD ranked its faces and endings, and with D3 chose the arrangement, and but for magnetic metals and some other magnets set the film's thinning and inner displacements and each slab's far face, which DFT holds as they are. r²SCAN+rVV10 in our DFT code (PAW, 480 eV, dipole correction) relaxed up to 6 Å on each side of the interface, and the same atoms of each slab alone, for up to three pairs of endings. The values are those of the pair with the highest work of separation less the cost of its two cuts, which is the potential's less what the bare slabs gain in DFT. Band edges are those of the unstrained bulk crystals in HSE06, plus any spin–orbit shift from r²SCAN in VASP, lined up by the atoms' potentials in each slab's middle, and followed to the interface along any field there.", "check_against_measurements": {"summary": "The valence offsets were compared with published measurements on 103 pairs, whatever face was measured, and the conduction offsets on 40, many of them derived from measured gaps. They were 0.91 and 0.93 eV off (root mean square). Half of the valence offsets were within 0.38 eV, but 19 missed by over 1 eV, and the worst by 3.9 eV. Sorted afterwards, those with a face that is said to be made neutral by a partly filled plane, or with a warning of a field, did no better than predicting no change, and those with a gap of over 6 eV were about 1.2 eV off. The work and the dipole are unchecked. About a fifth of the library was added after this comparison: most of its magnets, ordered alloys and semimetals, every crystal of over 24 atoms, and those with Pr, Nd or a noble gas.", "properties": {"valence offset": {"bar": "missed, with a mean error in a change of 0.92 eV, against a bar of 0.35 and 1.76 for predicting no change", "least_change_taken_as_resolved": "0.95 eV"}, "conduction offset": {"bar": "missed, with a mean error in a change of 0.70 eV, against a bar of 0.35 and 1.42 for predicting no change", "least_change_taken_as_resolved": "0.95 eV"}}}, "warnings": ["Nothing tests how far the two crystals would react in time, or whether this interface could be grown. Other faces, endings or oxygen contents can give very different values."], "caution": "Some of these results are doubtful; see the notes after them.", "substrate": {"formula": "InTaO4", "space_group": "P2/c", "lattice_lengths_A": [4.837, 5.782, 5.162], "face": "(110)", "cells_in_the_ending": 1, "outer_planes_before_relaxing": "InTaO₂, O₂ at 0.8 Å, O₂ at 2.0 Å, InTaO₂ at 2.7 Å", "on_the_relaxed_bare_face": "each element's outermost atom lies at a depth of 0.0 Å for O, 0.6 Å for In and 0.7 Å for Ta", "hse06_gap_eV": 5.36, "r2scan_rvv10_gap_without_spin_orbit_coupling_eV": 4.31, "spin_orbit_coupling_included": true, "bare_ionisation_energy_eV": 8.13, "bare_electron_affinity_eV": 2.77}, "film": {"formula": "LaAlO3", "space_group": "R-3c", "lattice_lengths_A": [5.35, 5.35, 13.066], "face": "(11-20)", "cells_in_the_ending": 1, "outer_planes_before_relaxing": "O₂, La₂Al₂O at 1.2 Å, O at 1.4 Å, O₄ at 2.6 Å (the cut goes through a plane of O₄, and leaves it partly filled, with O₂)", "on_the_relaxed_bare_face": "each element's outermost atom lies at a depth of 0.0 Å for O, 0.9 Å for La and 1.1 Å for Al", "note": "The lattice lengths are the unstrained crystal's, and the bare levels the strained film's.", "hse06_gap_eV": 5.24, "r2scan_rvv10_gap_without_spin_orbit_coupling_eV": 4.34, "spin_orbit_coupling_included": true, "bare_ionisation_energy_eV": 7.54, "bare_electron_affinity_eV": 2.29}, "fit": "1 cell of LaAlO₃(11-20) on 1 of InTaO₄(110), with [1-10-1] along [001], in 38.9 Å² and 130 atoms; the film is strained by −0.2% and −3.4% in the plane and +0.9% along its normal", "values": {"valence_offset_eV": 0.84, "conduction_offset_eV": 0.73, "work_of_separation_J_per_m2": 2.02, "shortest_distance_across_A": 1.91, "interface_dipole_eV": 0.25, "alignment": "staggered (type II), with the lower conduction edge in InTaO₄ and the higher valence edge in LaAlO₃"}, "standard_errors": {"work_of_separation_J_per_m2": 0.04, "valence_offset_eV": 0.04, "conduction_offset_eV": 0.04, "interface_dipole_eV": 0.1, "shortest_distance_across_A": 0.02}, "definitions": {"valence_offset_eV": "The film's valence edge less the substrate's.", "conduction_offset_eV": "The film's conduction edge less the substrate's.", "work_of_separation_J_per_m2": "The energy to part the interface into two relaxed slabs, with the film still strained.", "shortest_distance_across_A": "The shortest distance between an atom of the substrate and one of the film.", "interface_dipole_eV": "How far joining raises the film's levels against the substrate's, from where a common vacuum level puts them.", "standard_errors": "Rough allowances for tied endings, a field in a slab, charge in r²SCAN's bands or a semimetal's gap on the k-mesh. They aren't statistical, and leave out the method's own error."}, "search": ["the learned potential PET-MAD, with D3's dispersion, relaxed 32 placings of 3 pairs of endings, and has a work of separation of 2.12 J/m² for this one", "InTaO₄ ends, before relaxing and in one cell of its face, in InTaO₂, O₂ at 0.8 Å, O₂ at 2.0 Å, InTaO₂ at 2.7 Å", "LaAlO₃ ends, before relaxing and in one cell of its face, in O₂, La₂Al₂O at 1.2 Å, O at 1.4 Å, O₄ at 2.6 Å (the cut goes through a plane of O₄, and leaves it partly filled, with O₂)"], "other_endings": ["in the same DFT with LaAlO₃ ending in O₂, La₂Al₂O at 1.4 Å, O at 1.6 Å, O₄ at 2.8 Å (the cut goes through a plane of O₄, and leaves it partly filled, with O₂), which ranks 0.02 J/m² behind: valence offset +0.93 eV, conduction offset +0.81 eV, dipole +0.44 eV and work of separation 2.10 J/m², with a bare ionisation energy of 7.64 eV for LaAlO₃ and Al–O nearest across (its joined cell's furthest atom, of O, moved 1.09 Å)", "in the same DFT with LaAlO₃ ending in O₂, La₂Al₂O at 1.4 Å, O at 1.6 Å, O₄ at 2.8 Å (the cut goes through a plane of O₄, and leaves it partly filled, with O₂), which ranks 0.59 J/m² behind: valence offset −0.38 eV, conduction offset −0.50 eV, dipole −1.11 eV and work of separation 1.58 J/m², with a bare ionisation energy of 7.41 eV for LaAlO₃ and O–Ta nearest across (its joined cell's furthest atom, of O, moved 1.01 Å)", "another pair of endings ties with the first, in this ranking or in the potential's alone, so its values could have come first"], "bonding": "shortest distance across 1.91 Å (Al–O, the film's atom first); contacts within 1.17 times their covalent radii and 0.7 Å of both atoms' shortest: Al–O 2.6 per nm² at 1.91 Å, O–Ta 5.1 per nm² at 2.01–2.51 Å, O–In 2.6 per nm² at 2.07 Å, La–O 10.3 per nm² at 2.47–3.10 Å", "structure": {"cell_A": [[5.162, 0.0, 0.0], [-0.112, 7.537, 0.0], [0.0, 0.0, 51.2]], "symbols": "O O Ta In O O O O In Ta O O O O Ta In O O O O In Ta O O O O Ta In O O O O In Ta O O O O Ta In O O O O In Ta O O O O Ta In O O O O In Ta O O O O O La La Al Al O O O O O O La La Al Al O O O O O O La La Al Al O O O O O O La La Al Al O O O O O O La La Al Al O O O O O O La La Al Al O O O O O O La La Al Al O O O", "substrate_atoms": 60, "positions_from_the_learned_potential_A": [[1.81, 4.59, 6.92], [1.35, 1.1, 6.86], [1.33, 2.86, 7.58], [1.6, 6.63, 7.5], [4.77, 3.23, 8.0], [3.45, 7.23, 8.13], [2.21, 2.6, 9.21], [0.58, 6.27, 9.31], [4.05, 3.44, 9.93], [4.05, 7.19, 9.87], [4.89, 1.38, 10.11], [3.11, 5.31, 10.14], [2.5, 0.03, 10.91], [0.68, 3.96, 10.98], [1.46, 5.68, 11.17], [1.49, 1.87, 11.19], [4.99, 6.63, 11.71], [3.25, 2.86, 11.87], [2.21, 5.55, 12.9], [0.52, 1.78, 13.06], [3.98, 6.56, 13.58], [4.04, 2.77, 13.59], [4.79, 4.49, 13.78], [3.1, 0.88, 13.82], [2.4, 3.12, 14.65], [0.6, 7.04, 14.69], [1.46, 1.23, 14.88], [1.4, 4.98, 14.9], [4.98, 2.21, 15.41], [3.18, 5.99, 15.57], [2.21, 1.11, 16.61], [0.41, 4.89, 16.77], [3.98, 2.12, 17.29], [3.93, 5.87, 17.3], [4.79, 0.06, 17.49], [2.99, 3.98, 17.53], [2.29, 6.22, 18.36], [0.6, 2.61, 18.4], [1.35, 4.33, 18.59], [1.4, 0.54, 18.61], [4.87, 5.31, 19.12], [3.18, 1.55, 19.28], [2.06, 4.22, 20.35], [0.48, 0.47, 20.49], [3.86, 5.22, 20.96], [3.98, 1.43, 20.95], [4.67, 3.18, 21.19], [2.9, 7.11, 21.23], [2.42, 1.82, 22.17], [0.41, 5.71, 22.2], [1.31, 7.37, 22.36], [1.22, 3.61, 22.39], [4.97, 0.87, 22.76], [2.88, 4.91, 22.95], [2.02, 7.47, 24.09], [5.02, 3.42, 24.08], [3.72, 1.33, 24.27], [3.52, 4.45, 24.64], [4.7, 5.57, 25.72], [2.42, 2.87, 24.83], [0.05, 5.36, 44.34], [2.06, 1.64, 44.34], [3.58, 7.27, 43.42], [1.0, 7.28, 43.41], [1.05, 3.5, 43.36], [3.47, 1.6, 43.2], [3.79, 5.4, 43.2], [3.63, 3.5, 43.26], [2.2, 5.44, 42.19], [5.06, 1.57, 42.18], [2.51, 1.56, 41.7], [4.75, 5.45, 41.7], [1.06, 3.5, 40.71], [3.63, 3.5, 40.58], [3.58, 7.27, 40.57], [1.03, 5.38, 40.6], [1.07, 1.62, 40.6], [1.0, 7.27, 40.49], [4.84, 1.7, 39.37], [2.43, 5.31, 39.37], [5.02, 5.3, 39.11], [2.25, 1.71, 39.11], [3.58, 7.27, 38.05], [1.0, 7.27, 37.9], [1.05, 3.5, 37.89], [3.66, 1.62, 37.9], [3.61, 5.39, 37.9], [3.63, 3.5, 37.75], [2.24, 5.49, 36.62], [5.03, 1.52, 36.62], [2.44, 1.52, 36.48], [4.82, 5.49, 36.48], [1.05, 3.5, 35.35], [3.63, 3.5, 35.2], [3.58, 7.27, 35.2], [1.03, 5.39, 35.2], [1.08, 1.62, 35.2], [1.0, 7.27, 35.05], [4.88, 1.72, 33.92], [2.39, 5.28, 33.92], [4.97, 5.28, 33.78], [2.3, 1.72, 33.78], [3.58, 7.27, 32.65], [1.0, 7.27, 32.51], [1.05, 3.5, 32.5], [3.66, 1.62, 32.5], [3.61, 5.39, 32.5], [3.63, 3.5, 32.35], [2.23, 5.48, 31.26], [5.09, 1.49, 31.31], [2.49, 1.55, 31.02], [4.82, 5.5, 31.09], [1.01, 3.5, 30.01], [3.62, 3.54, 29.84], [3.58, 7.24, 29.86], [1.02, 5.39, 29.79], [1.07, 1.62, 29.79], [1.05, 7.28, 29.67], [4.75, 1.68, 28.73], [2.4, 5.23, 28.6], [4.99, 5.37, 28.37], [2.11, 1.8, 28.16], [3.37, 7.3, 27.36], [0.96, 7.16, 26.92], [0.99, 3.5, 26.78], [3.7, 1.62, 27.33], [3.56, 5.44, 27.24], [3.73, 3.49, 27.0], [2.22, 5.31, 25.93], [4.9, 1.38, 25.98]], "relaxed_positions_A": [[1.81, 4.59, 6.92], [1.35, 1.1, 6.86], [1.33, 2.86, 7.58], [1.6, 6.63, 7.5], [4.77, 3.23, 8.0], [3.45, 7.23, 8.13], [2.21, 2.6, 9.21], [0.58, 6.27, 9.31], [4.05, 3.44, 9.93], [4.05, 7.19, 9.87], [4.89, 1.38, 10.11], [3.11, 5.31, 10.14], [2.5, 0.03, 10.91], [0.68, 3.96, 10.98], [1.46, 5.68, 11.17], [1.49, 1.87, 11.19], [4.99, 6.63, 11.71], [3.25, 2.86, 11.87], [2.21, 5.55, 12.9], [0.52, 1.78, 13.06], [3.98, 6.56, 13.58], [4.04, 2.77, 13.59], [4.79, 4.49, 13.78], [3.1, 0.88, 13.82], [2.4, 3.12, 14.65], [0.6, 7.04, 14.69], [1.46, 1.23, 14.88], [1.4, 4.98, 14.9], [4.98, 2.21, 15.41], [3.18, 5.99, 15.57], [2.21, 1.11, 16.61], [0.41, 4.89, 16.77], [3.98, 2.12, 17.29], [3.93, 5.87, 17.3], [4.79, 0.06, 17.49], [2.99, 3.98, 17.53], [2.29, 6.22, 18.36], [0.6, 2.61, 18.4], [1.35, 4.33, 18.59], [1.4, 0.54, 18.61], [4.87, 5.31, 19.12], [3.18, 1.55, 19.28], [2.06, 4.22, 20.34], [0.47, 0.46, 20.49], [3.85, 5.2, 20.99], [3.98, 1.42, 20.96], [4.68, 3.17, 21.2], [2.9, 7.1, 21.21], [2.41, 1.81, 22.16], [0.41, 5.7, 22.21], [1.31, 7.36, 22.37], [1.21, 3.59, 22.45], [4.96, 0.85, 22.76], [2.86, 4.92, 22.95], [2.04, 7.48, 24.09], [4.98, 3.4, 24.08], [3.73, 1.35, 24.29], [3.5, 4.46, 24.66], [4.68, 5.58, 25.72], [2.38, 2.87, 24.81], [0.03, 5.36, 44.39], [2.04, 1.64, 44.38], [3.57, 7.27, 43.47], [0.98, 7.27, 43.46], [1.04, 3.5, 43.41], [3.46, 1.6, 43.25], [3.78, 5.4, 43.25], [3.62, 3.5, 43.31], [2.19, 5.44, 42.23], [5.05, 1.56, 42.23], [2.5, 1.55, 41.75], [4.74, 5.44, 41.74], [1.04, 3.5, 40.75], [3.62, 3.5, 40.63], [3.56, 7.27, 40.61], [1.02, 5.38, 40.65], [1.06, 1.62, 40.64], [0.98, 7.27, 40.53], [4.83, 1.7, 39.41], [2.41, 5.31, 39.41], [5.01, 5.29, 39.15], [2.23, 1.7, 39.16], [3.56, 7.27, 38.09], [0.98, 7.27, 37.95], [1.04, 3.5, 37.94], [3.65, 1.62, 37.94], [3.59, 5.38, 37.94], [3.62, 3.5, 37.8], [2.23, 5.49, 36.67], [5.01, 1.51, 36.67], [2.43, 1.51, 36.52], [4.81, 5.49, 36.52], [1.04, 3.5, 35.4], [3.62, 3.5, 35.25], [3.56, 7.27, 35.24], [1.01, 5.38, 35.25], [1.07, 1.62, 35.25], [0.98, 7.27, 35.1], [4.87, 1.72, 33.97], [2.37, 5.28, 33.97], [4.95, 5.28, 33.82], [2.29, 1.72, 33.82], [3.56, 7.27, 32.7], [0.98, 7.27, 32.55], [1.04, 3.5, 32.54], [3.65, 1.62, 32.55], [3.59, 5.38, 32.55], [3.62, 3.5, 32.4], [2.22, 5.48, 31.28], [5.06, 1.49, 31.33], [2.48, 1.54, 31.05], [4.8, 5.49, 31.11], [1.0, 3.5, 30.02], [3.6, 3.53, 29.88], [3.56, 7.24, 29.89], [1.01, 5.38, 29.82], [1.05, 1.62, 29.82], [1.03, 7.28, 29.66], [4.74, 1.69, 28.74], [2.39, 5.22, 28.62], [4.98, 5.35, 28.38], [2.1, 1.8, 28.18], [3.36, 7.3, 27.37], [0.94, 7.16, 26.97], [0.97, 3.49, 26.82], [3.69, 1.62, 27.35], [3.55, 5.43, 27.25], [3.71, 3.49, 26.97], [2.2, 5.31, 25.94], [4.9, 1.37, 26.0]], "largest_force_eV_per_A": 0.053}, "notes_on_the_results": {"warnings": ["LaAlO₃'s bare levels, and so the dipole, are those of its partly filled plane, and may be far from a real surface's. So may the line-up, where the crystals hardly bond."]}, "run_times": ["structure search with the learned potential PET-MAD and D3 (130 atoms): 670 s on 16 vCPUs (AMD EPYC).", "r²SCAN+rVV10 potentials and edges of a bulk crystal in our DFT code, 2 runs (10 to 12 atoms): 5 to 9 s each on 16 vCPUs (AMD EPYC, Intel Xeon).", "HSE06 band edges of a bulk crystal in our DFT code, 2 runs (10 to 12 atoms): 6 to 8 s each on 16 vCPUs (AMD EPYC).", "r²SCAN+rVV10 relaxation of a slab in our DFT code, 7 runs (60 to 130 atoms): 39 to 346 s each on 16 vCPUs (AMD EPYC, Intel Xeon).", "r²SCAN+rVV10 single point of a slab in our DFT code, 7 runs (60 to 130 atoms): 36 to 152 s each on 16 vCPUs (Intel Xeon)."]}